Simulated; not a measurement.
{"film": "amorphous In–Ga–Zn oxide (In:Ga:Zn = 3:1:2)", "defect": "an added N₂ molecule", "series": "N₂ molecules in amorphous In–Ga–Zn oxide (In:Ga:Zn = 3:1:2), from site to site", "method": "Plane-wave PAW DFT in our DFT code, at the one k-point (¼, ¼, ¼) and at the film's own fixed lattice. r²SCAN found the structures, with the middle of a smooth cutoff at 330 eV in the searches and then at 540 eV. HSE06, DD-PBE0 and HISS are single points at those structures, at 510 eV. DD-PBE0 has 1/ε∞ = 0.26 of exact exchange, by the film's calculated ε∞, and HISS is a double range-separated hybrid. An even number of electrons was relaxed without spin, and then tested for a lower magnetic state in r²SCAN, but not in the hybrids. \"HSE06, relaxed\" is no single point, but has each structure converged again in HSE06. At each charge DFT relaxed starting structures about the site. Where a first round of those gave a form of the wanted sort, with an even number of electrons, a learned potential proposed more. The lowest form of that sort was taken, which needn't be the lowest in the cell. Where hops were searched, it then settled, step by step, into any lower minimum that it reaches with its charge kept, either over less than 0.2 eV or, if that minimum is no hop away, by a way no higher than its lowest hop. The film wasn't annealed about it. Only whole, neutral N₂ was searched. The first starts lay within about 3.5 Å of the chosen O, and were followed wherever they relaxed to. No dispersion correction was added, which would lower a molecule's energy in the film. Its turning and rattling are treated as harmonic vibrations, which is crude in a wide void. A hop moves the defect by over 1.5 Å, or changes which anions are bonded to each other. It keeps its charge all the way, and in r²SCAN has a barrier back of at least 0.15 eV. Ways on which the charge leaves for a band weren't aimed at, and don't count. A hop may only cross the void that it's in, and leaving that can take several times as much, so the lowest doesn't show how mobile it is. It starts beside its cell's widest void, so the barriers to leaving that are probably higher than those between narrower places. A hop's barrier is r²SCAN's highest saddle over the start, with no zero-point energy or correction for images. Where it has several, those within 0.1 eV of that one were tested too, and some lower ones, as where its prefactor is large. Its rate adds the waiting time over any of them that lengthens the wait by a quarter or more in some method. An untested one may still be the slowest. A rate is along that one way, and counts no time in any minimum but the start. A hop's end may fall further. A single hop may be undone, so these aren't the activation energies of diffusion. Climbing-image nudged elastic bands (NEBs) ran towards the likeliest neighbouring minima. A saddle was sought at each hump, and any that converged was relaxed down both sides, until saddles, or NEBs with no hump, joined the two ends, or a few rounds had run. The lowest hops found are given, with each sort of end in turn. Rates are from harmonic transition-state theory with quantum modes and no thermal expansion, times Skodje and Truhlar's tunnelling factor for a parabolic barrier. A prefactor is one saddle's rate divided by exp(−barrier/kT), so it includes the zero-point energy, which the barrier leaves out. Every method's rate has r²SCAN's prefactor, in which any other mode within 15 cm⁻¹ of zero counts as 15. The modes are the whole cell's, at the lower cutoff. Structures and charges are r²SCAN's. A way that was still unjoined after a few rounds of NEBs was dropped, unless those put it under every joined hop, in which case more were run. In, Ga and Zn count as bonded to O, F or N within 2.65, 2.35 and 2.5 Å, and to Cl within 0.35 more. Two anions are bonded within 2.1 Å, or 2.3 with Cl. A metal's count of O leaves out an added O₂. Its bond to O is broken or made if it passes that length by 0.15 Å on both sides.", "film's_making": "The film is modelled by 7 cubic, periodic and stoichiometric cells of 168 atoms, with no surface and no hydrogen of their own. A learned potential cooled each from a melt, at 10 K/ps from 1,900 to 700 K, at no pressure. 1 more of this film's cells was dropped for beginning to crystallise. r²SCAN relaxed the cells to zero pressure, though a cube keeps a shear stress of about 1 GPa, and aged them: it put a vacancy (neutral, and +2) or a proton at each O, or a hydride beside each metal atom, relaxed, undid that and relaxed again, and kept any form that was over 0.04 eV lower with no O–O or metal–metal bond. A wider search can still find lower ones. A sputtered or ALD film isn't made so, and its structure may differ.", "known_errors": "At 14 sites of seven such defects in two compositions, r²SCAN's search was repeated with about twice the starts and paths. Two, of F and Cl in an O's place, found lower starts and hadn't ended. Of the others' 14 lowest barriers, eight stayed within 0.05 eV, and six fell, by 3 to 23%, so a lower hop is often missed. Converged again in cells four times as large, in r²SCAN at the lower cutoff, 13 barriers moved by 0.06 eV (root mean square; 4% of their mean), and one of them by about 20%. Another, which moves 26 atoms, didn't converge there. At the same structures, 94 r²SCAN barriers, none of them O₂'s, differed in VASP by 0.05 eV (root mean square; 4% of their mean), and the oxide ion's by 9%. Against the RPA at the same structures, 131 barriers of F, Cl, N₂ and the oxide ion differed by 8% in r²SCAN, 4% in HSE06, 5% in DD-PBE0 and 14% in HISS (root mean squares, over their mean of 1.3 eV). These defects' prefactors weren't tested, and nor was the harmonic approximation.", "lab_check": "We know of no measured barrier or rate that is surely this defect's, so these values are unchecked.", "cell": {"atoms": "In36 Ga12 Zn24 O96", "side_Å": 12.86, "film's_density_g/cm³": 6.19}, "site": "cell 6, site 90, an O that was chosen beside its cell's widest void", "charges": [{"charge": "0", "start": {"it_is": "an N₂ molecule", "bonds": ["N–N at 1.095 Å"], "its_anions": [{"atom": "N", "its_metals_(and_how_many_O_each_has)": "none", "Bader_charge_e": -0.09}, {"atom": "N", "its_metals_(and_how_many_O_each_has)": "none", "Bader_charge_e": -0.01}]}, "search": "12 relaxations at neighbouring places, 14 NEBs and 3 saddles, some of which may be the same", "hops": [{"hop": "N₂ moves to another place", "its_move_Å": 4.12, "saddles_on_the_way": 1, "film's_change": {"furthest_move": "N by 4.70 Å", "move_over_0.5_Å": "2 N, 1 Zn and 3 O", "bonds_broken": "2 Zn–O", "bonds_made": "2 Zn–O"}, "saddle": {"its_unstable_mode_moves_most": "N", "bonds": ["N–N at 1.095 Å"], "its_anions": [{"atom": "N", "its_metals_(and_how_many_O_each_has)": "none", "Bader_charge_e": -0.01}, {"atom": "N", "its_metals_(and_how_many_O_each_has)": "In at 2.46 Å (5 O)", "Bader_charge_e": -0.1}], "atoms_within_3.5_Å_of_the_moving_N_xyz": "N 0.00 0.00 0.00; N 1.05 -0.14 0.29; O -0.87 -1.93 1.14; O -0.26 2.15 1.45; O 1.39 1.10 -1.95; O -2.59 0.18 -1.00; Zn -0.57 2.79 -0.21; In 1.32 -0.88 -2.46; In -2.69 -0.99 0.69; O 1.39 -0.39 2.66; Zn 1.43 1.66 2.22; Ga -0.67 -3.08 -0.33; Ga 0.09 -1.70 2.67; In 3.14 0.78 -0.62; O 0.59 -2.82 -1.64; O 2.98 -1.26 -1.15; O 2.46 2.33 0.70; O -0.68 -0.92 -3.27", "imaginary_wavenumber_cm⁻¹": 65}, "end": {"it_is": "an N₂ molecule", "bonds": ["N–N at 1.098 Å"], "its_anions": [{"atom": "N", "its_metals_(and_how_many_O_each_has)": "Zn at 2.43 Å (3 O)", "Bader_charge_e": -0.08}, {"atom": "N", "its_metals_(and_how_many_O_each_has)": "none", "Bader_charge_e": -0.07}]}, "end_over_the_start_eV": {"r²SCAN": 2.33, "HSE06": 2.36, "DD-PBE0": 2.35, "HISS": 2.33, "HSE06, relaxed": 2.35}, "barrier_eV": {"r²SCAN": 2.51, "HSE06": 2.49, "DD-PBE0": 2.48, "HISS": 2.38, "HSE06, relaxed": 2.5}, "barrier's_range_across_methods": {"eV": 0.13, "percent_of_their_mean": 5}, "zero-point_change_eV": 0.05, "rates": {"100 °C": {"prefactor_THz": 1.8, "log10_of_the_rate_per_second": {"r²SCAN": -21.7, "HSE06": -21.4, "DD-PBE0": -21.2, "HISS": -19.9, "HSE06, relaxed": -21.5}, "range_in_decades": 1.8}, "250 °C": {"prefactor_THz": 2.4, "log10_of_the_rate_per_second": {"r²SCAN": -11.8, "HSE06": -11.6, "DD-PBE0": -11.5, "HISS": -10.5, "HSE06, relaxed": -11.7}, "range_in_decades": 1.3}, "400 °C": {"prefactor_THz": 2.7, "log10_of_the_rate_per_second": {"r²SCAN": -6.4, "HSE06": -6.2, "DD-PBE0": -6.1, "HISS": -5.4, "HSE06, relaxed": -6.3}, "range_in_decades": 1.0}}}], "barriers_of_the_other_hops_that_were_found,_in_r²SCAN_at_the_lower_cutoff_eV": [3.4, 3.75]}], "note_on_the_runs": "A run of rough relaxations has up to four, with the time of all and the steps of the longest.", "run_times": ["rough r²SCAN relaxations of a search, in our DFT code, 3 runs (170 atoms): 662 to 1,227 s each on 4 vCPUs (AMD EPYC).", "rough r²SCAN bands, with their saddles and descents, in our DFT code, 14 runs (170 atoms): 299 to 4,412 s each on 4 vCPUs (AMD EPYC, Intel Xeon).", "r²SCAN saddle search and single point, in our DFT code (170 atoms): 521 s on 8 vCPUs (Intel Xeon).", "single points in HSE06, DD-PBE0, HISS, with the search for lower states, in our DFT code, 2 runs (170 atoms): 49 to 62 s each on one H100.", "HSE06 saddle search and single point, in our DFT code (170 atoms): 36 s on one H100.", "r²SCAN relaxation and single point, in our DFT code (170 atoms): 211 s on 8 vCPUs (AMD EPYC).", "HSE06 relaxation and single point, in our DFT code (170 atoms): 25 s on one H100.", "the whole cell's rough r²SCAN force constants, by finite differences, in our DFT code, 2 runs (170 atoms): 223 to 236 s each on one H100."]}